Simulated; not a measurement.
{"series": "Paramagnetic pairs with Cl on a site of C in 4H-SiC, at the charge -1", "what_changes": "its partner (a small v is a vacancy)", "about": "These values are gathered from the members' own records, and the series may have further members that aren't given here. A pair of members is compared in the methods that have both. The methods disagree on it if two put it in opposite orders, each by more than any stated margin, and it's otherwise too close to tell if one is within that margin. Signs are counted likewise. A percentage is null where the mean size is within the margin. Agreement between methods doesn't show that they're right.", "quantities": [{"quantity": "the principal hyperfine coupling of ¹³C, for the shell and along the axis where it's largest in HSE06, in MHz", "methods_and_checks": ["These are calculated by DFT in VASP, in HSE06, a dielectric-dependent PBE0, r²SCAN and PBEsol, all at HSE06's static structure, with no spin–orbit coupling. Even in the hybrids, a small isotropic part can be off by tens of per cent or more for that reason, as each record's tests on radicals show. Each cell has one k-point. For the same spin density a coupling goes as 1/S. Against measured couplings, HSE06's median error in size was 7% for nuclei other than transition-metal guests' own, which passed our check, and 39% for those, which missed it: d³ and d⁵ ions were too small, and the d⁷ and d⁸ ions of Co, Ni and Cu too large."], "members": [{"member": "Al_Si, S = 1/2", "note": "on the hexagonal site of C and the quasi-cubic site of Si. In PBEsol this coupling differs between the one k-point and a mesh by 26% of the larger.", "HSE06": 37.2, "DD-PBE0": 37.3, "r²SCAN": 40.8, "PBEsol": 37.6}, {"member": "As_Si, S = 1/2", "note": "on the hexagonal site of C and the hexagonal site of Si. In PBEsol this coupling differs between the one k-point and a mesh by 20% of the larger.", "HSE06": 32.8, "DD-PBE0": 31.8, "r²SCAN": 36.5, "PBEsol": 28.0}, {"member": "B_C, S = 1/2", "note": "on the hexagonal site of C and the quasi-cubic site of C. In PBEsol this coupling differs between the one k-point and a mesh by 27% of the larger.", "HSE06": 40.0, "DD-PBE0": 40.1, "r²SCAN": 44.1, "PBEsol": 40.7}, {"member": "B_Si, S = 1/2", "note": "on the hexagonal site of C and the quasi-cubic site of Si. In PBEsol this coupling differs between the one k-point and a mesh by 30% of the larger.", "HSE06": 36.8, "DD-PBE0": 36.9, "r²SCAN": 40.8, "PBEsol": 37.3}, {"member": "F_i, S = 1/2", "note": "on the hexagonal site of C", "HSE06": 27.5, "DD-PBE0": 26.3, "r²SCAN": 31.3, "PBEsol": 21.7}, {"member": "Ga_Si, S = 1/2", "note": "on the hexagonal site of C and the hexagonal site of Si. In PBEsol this coupling differs between the one k-point and a mesh by 21% of the larger.", "HSE06": 28.3, "DD-PBE0": 26.5, "r²SCAN": 32.4, "PBEsol": 20.6}, {"member": "H_i, S = 1/2", "note": "on the hexagonal site of C", "HSE06": 27.4, "DD-PBE0": 26.2, "r²SCAN": 31.3, "PBEsol": 21.9}, {"member": "N_C, S = 1/2", "note": "on the hexagonal site of C and the hexagonal site of C. In PBEsol this coupling differs between the one k-point and a mesh by 35% of the larger.", "HSE06": 33.1, "DD-PBE0": 33.2, "r²SCAN": 37.0, "PBEsol": 33.6}, {"member": "N_i, S = 1/2", "note": "on the hexagonal site of C", "HSE06": 63.4, "DD-PBE0": 60.8, "r²SCAN": 67.2, "PBEsol": 53.1}, {"member": "P_C, S = 1/2", "note": "on the hexagonal site of C and the quasi-cubic site of C; its spin is spread widely", "HSE06": 33.4, "DD-PBE0": 32.3, "r²SCAN": 36.6, "PBEsol": 27.6}, {"member": "P_Si, S = 1/2", "note": "on the hexagonal site of C and the quasi-cubic site of Si. In PBEsol this coupling differs between the one k-point and a mesh by 20% of the larger.", "HSE06": 32.3, "DD-PBE0": 31.5, "r²SCAN": 36.4, "PBEsol": 28.6}, {"member": "Sc_Si, S = 1/2", "note": "on the hexagonal site of C and the quasi-cubic site of Si. In PBEsol this coupling differs between the one k-point and a mesh by 22% of the larger.", "HSE06": 35.1, "DD-PBE0": 34.6, "r²SCAN": 38.6, "PBEsol": 32.8}, {"member": "Ti_Si, S = 1", "note": "on the quasi-cubic site of C and the quasi-cubic site of Si; the PAW file's error in its metal's a is large", "HSE06": -8.87, "DD-PBE0": -8.33, "r²SCAN": -7.04, "PBEsol": -7.01}, {"member": "V_Si, S = 3/2", "note": "on the hexagonal site of C and the hexagonal site of Si", "HSE06": -10.4, "DD-PBE0": -9.62, "r²SCAN": -9.06, "PBEsol": -8.34}], "agreement": {"margin": 1.0, "all methods": {"on_each_member's_sign": {"agree": 14, "disagree": 0}, "on_each_pair's_order": {"agree": 80, "disagree": 2, "too_close_to_tell": 9}}, "DD-PBE0 against HSE06": {"on_each_member's_sign": {"agree": 14, "disagree": 0}, "on_each_pair's_order": {"agree": 81, "disagree": 0, "too_close_to_tell": 10}, "mean_difference": -0.606, "mean_absolute_difference_as_percent_of_the_mean_size": 2.7, "mean_absolute_difference_in_changes_between_members_as_percent_of_their_mean_size": 5.9}, "r²SCAN against HSE06": {"on_each_member's_sign": {"agree": 14, "disagree": 0}, "on_each_pair's_order": {"agree": 81, "disagree": 0, "too_close_to_tell": 10}, "mean_difference": 3.49, "mean_absolute_difference_as_percent_of_the_mean_size": 10.9, "mean_absolute_difference_in_changes_between_members_as_percent_of_their_mean_size": 4.4}, "PBEsol against HSE06": {"on_each_member's_sign": {"agree": 14, "disagree": 0}, "on_each_pair's_order": {"agree": 80, "disagree": 0, "too_close_to_tell": 11}, "mean_difference": -2.85, "mean_absolute_difference_as_percent_of_the_mean_size": 11.6, "mean_absolute_difference_in_changes_between_members_as_percent_of_their_mean_size": 24.6}}}, {"quantity": "the principal hyperfine coupling of ²⁹Si, for the shell and along the axis where it's largest in HSE06, in MHz", "methods_and_checks": ["These are calculated by DFT in VASP, in HSE06, a dielectric-dependent PBE0, r²SCAN and PBEsol, all at HSE06's static structure, with no spin–orbit coupling. Even in the hybrids, a small isotropic part can be off by tens of per cent or more for that reason, as each record's tests on radicals show. Each cell has one k-point. For the same spin density a coupling goes as 1/S. Against measured couplings, HSE06's median error in size was 7% for nuclei other than transition-metal guests' own, which passed our check, and 39% for those, which missed it: d³ and d⁵ ions were too small, and the d⁷ and d⁸ ions of Co, Ni and Cu too large."], "members": [{"member": "Al_Si, S = 1/2", "note": "on the hexagonal site of C and the quasi-cubic site of Si", "HSE06": -218.0, "DD-PBE0": -207.0, "r²SCAN": -234.0, "PBEsol": -187.0}, {"member": "As_Si, S = 1/2", "note": "on the hexagonal site of C and the hexagonal site of Si", "HSE06": -165.0, "DD-PBE0": -152.0, "r²SCAN": -175.0, "PBEsol": -121.0}, {"member": "B_C, S = 1/2", "note": "on the hexagonal site of C and the quasi-cubic site of C", "HSE06": -226.0, "DD-PBE0": -216.0, "r²SCAN": -242.0, "PBEsol": -199.0}, {"member": "B_Si, S = 1/2", "note": "on the hexagonal site of C and the quasi-cubic site of Si", "HSE06": -191.0, "DD-PBE0": -182.0, "r²SCAN": -205.0, "PBEsol": -166.0}, {"member": "F_i, S = 1/2", "note": "on the hexagonal site of C. In PBEsol this coupling differs between the one k-point and a mesh by 12% of the larger.", "HSE06": -184.0, "DD-PBE0": -167.0, "r²SCAN": -201.0, "PBEsol": -123.0}, {"member": "Ga_Si, S = 1/2", "note": "on the hexagonal site of C and the hexagonal site of Si", "HSE06": -194.0, "DD-PBE0": -179.0, "r²SCAN": -204.0, "PBEsol": -144.0}, {"member": "H_i, S = 1/2", "note": "on the hexagonal site of C", "HSE06": -190.0, "DD-PBE0": -176.0, "r²SCAN": -201.0, "PBEsol": -142.0}, {"member": "N_C, S = 1/2", "note": "on the hexagonal site of C and the hexagonal site of C", "HSE06": -179.0, "DD-PBE0": -170.0, "r²SCAN": -193.0, "PBEsol": -154.0}, {"member": "N_i, S = 1/2", "note": "on the hexagonal site of C", "HSE06": -437.0, "DD-PBE0": -418.0, "r²SCAN": -424.0, "PBEsol": -376.0}, {"member": "P_C, S = 1/2", "note": "on the hexagonal site of C and the quasi-cubic site of C; its spin is spread widely. In PBEsol this coupling differs between the one k-point and a mesh by 16% of the larger.", "HSE06": -141.0, "DD-PBE0": -128.0, "r²SCAN": -152.0, "PBEsol": -94.6}, {"member": "P_Si, S = 1/2", "note": "on the hexagonal site of C and the quasi-cubic site of Si", "HSE06": -170.0, "DD-PBE0": -159.0, "r²SCAN": -182.0, "PBEsol": -137.0}, {"member": "Sc_Si, S = 1/2", "note": "on the hexagonal site of C and the quasi-cubic site of Si", "HSE06": -190.0, "DD-PBE0": -175.0, "r²SCAN": -204.0, "PBEsol": -147.0}, {"member": "Ti_Si, S = 1", "note": "on the quasi-cubic site of C and the quasi-cubic site of Si; the PAW file's error in its metal's a is large. In PBEsol this coupling differs between the one k-point and a mesh by 14% of the larger.", "HSE06": -19.6, "DD-PBE0": -22.5, "r²SCAN": -27.3, "PBEsol": -25.7}, {"member": "V_Si, S = 3/2", "note": "on the hexagonal site of C and the hexagonal site of Si. In PBEsol this coupling differs between the one k-point and a mesh by 10% of the larger.", "HSE06": -10.5, "DD-PBE0": -11.2, "r²SCAN": -11.6, "PBEsol": -13.4}], "agreement": {"margin": 1.0, "all methods": {"on_each_member's_sign": {"agree": 14, "disagree": 0}, "on_each_pair's_order": {"agree": 80, "disagree": 7, "too_close_to_tell": 4}}, "DD-PBE0 against HSE06": {"on_each_member's_sign": {"agree": 14, "disagree": 0}, "on_each_pair's_order": {"agree": 86, "disagree": 2, "too_close_to_tell": 3}, "mean_difference": 10.9, "mean_absolute_difference_as_percent_of_the_mean_size": 6.3, "mean_absolute_difference_in_changes_between_members_as_percent_of_their_mean_size": 6.8}, "r²SCAN against HSE06": {"on_each_member's_sign": {"agree": 14, "disagree": 0}, "on_each_pair's_order": {"agree": 85, "disagree": 0, "too_close_to_tell": 6}, "mean_difference": -10.1, "mean_absolute_difference_as_percent_of_the_mean_size": 6.6, "mean_absolute_difference_in_changes_between_members_as_percent_of_their_mean_size": 7.8}, "PBEsol against HSE06": {"on_each_member's_sign": {"agree": 14, "disagree": 0}, "on_each_pair's_order": {"agree": 81, "disagree": 7, "too_close_to_tell": 3}, "mean_difference": 34.7, "mean_absolute_difference_as_percent_of_the_mean_size": 20.0, "mean_absolute_difference_in_changes_between_members_as_percent_of_their_mean_size": 23.8}}}]}